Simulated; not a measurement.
{"series": "Wet etching by OH⁻, with 3 further water molecules: Si–N(SiH₃)₂, with NH₂ or OH on the centre", "what_changes": "the number of OH groups on the centre", "about": "These values are gathered from the members' own records, and the series may have further members that aren't given here. A pair of members is compared in the methods that have both. The methods disagree on it if two put it in opposite orders, each by more than any stated margin, and it's otherwise too close to tell if one is within that margin. Signs are counted likewise. A percentage is null where the mean size is within the margin. Agreement between methods doesn't show that they're right.", "quantities": [{"quantity": "the free-energy barrier at 25 °C, in kJ/mol, as the largest rise from the separate reactants, their complex or an intermediate", "methods_and_checks": ["Each cluster is a free molecule, whose name gives the bond that breaks after a dash, or as atoms 1 and 2 of its SMILES, and one step's rate isn't a film's etch rate. The functionals' values are def2-TZVPD single points by PySCF 2.15.1, in SMD water unless another continuum is named, on B3LYP-D4's structures, which a learned potential proposed, and with B3LYP-D4's vibrations. Any CCSD(T) is Psi4 1.11's DLPNO, with MP2's correction to the basis limit and ωB97M-V's solvation. The separate reactants are the cluster alone, and the etchant with its waters, each at 1 mol/L but for water, which is pure. Every method's barrier is along the path whose top is the lowest found by ωB97M-V, though it may start from a minimum beside that path, and every method's highest free energy is on that same path, which needn't be the lowest by the other methods. These calculations missed their check against measurements. ωB97M-V's barriers are 13 kJ/mol (17%) off on average for molecules in water, and order 49 of 53 clearly different pairs rightly, but its differences are about as far off as the measured ones are large. Against films' etch rates it's 27 kJ/mol (30%) off for Si, Ge and their compounds, and 44 (54%) too low for metals' oxides. It orders only 24 of 35 clear pairs of films rightly, and wrongly makes nitride faster than silica in dilute HF, and Ge slower than Si in H₂O₂.", "Water's own path also runs in such a bath, so a barrier above water's doesn't mean that this etchant slows the step."], "members": [{"member": "Si(NH₂)₃–N(SiH₃)₂", "note": "Associative.", "ωB97M-V": 60.8, "PBE0-D3(BJ)": 64.4, "r²SCAN-D4": 58.4, "LC-ωPBE-D3(BJ)": 67.1, "CCSD(T)": 66.4, "ωB97M-V in C-PCM": 64.2}, {"member": "Si(NH₂)₂(OH)–N(SiH₃)₂", "note": "Associative.", "ωB97M-V": 58.7, "PBE0-D3(BJ)": 64.7, "r²SCAN-D4": 60.3, "LC-ωPBE-D3(BJ)": 62.5, "CCSD(T)": 64.5, "ωB97M-V in C-PCM": 59.2}, {"member": "Si(NH₂)(OH)₂–N(SiH₃)₂", "note": "Associative.", "ωB97M-V": 49.7, "PBE0-D3(BJ)": 52.9, "r²SCAN-D4": 51.7, "LC-ωPBE-D3(BJ)": 54.4, "ωB97M-V in C-PCM": 52.0}, {"member": "Si(OH)₃–N(SiH₃)₂", "note": "Associative.", "ωB97M-V": 68.6, "PBE0-D3(BJ)": 75.4, "r²SCAN-D4": 71.1, "LC-ωPBE-D3(BJ)": 78.5, "CCSD(T)": 69.8, "ωB97M-V in C-PCM": 65.9}], "agreement": {"margin": 4.0, "all methods": {"on_each_member's_sign": {"agree": 4, "disagree": 0}, "on_each_pair's_order": {"agree": 4, "disagree": 0, "too_close_to_tell": 2}}, "PBE0-D3(BJ) against ωB97M-V": {"on_each_member's_sign": {"agree": 4, "disagree": 0}, "on_each_pair's_order": {"agree": 5, "disagree": 0, "too_close_to_tell": 1}, "mean_difference": 4.9, "mean_absolute_difference_as_percent_of_the_mean_size": 8.2, "mean_absolute_difference_in_changes_between_members_as_percent_of_their_mean_size": 22.4}, "r²SCAN-D4 against ωB97M-V": {"on_each_member's_sign": {"agree": 4, "disagree": 0}, "on_each_pair's_order": {"agree": 5, "disagree": 0, "too_close_to_tell": 1}, "mean_difference": 0.925, "mean_absolute_difference_as_percent_of_the_mean_size": 3.6, "mean_absolute_difference_in_changes_between_members_as_percent_of_their_mean_size": 25.7}, "LC-ωPBE-D3(BJ) against ωB97M-V": {"on_each_member's_sign": {"agree": 4, "disagree": 0}, "on_each_pair's_order": {"agree": 5, "disagree": 0, "too_close_to_tell": 1}, "mean_difference": 6.17, "mean_absolute_difference_as_percent_of_the_mean_size": 10.4, "mean_absolute_difference_in_changes_between_members_as_percent_of_their_mean_size": 33.8}, "ωB97M-V in C-PCM against ωB97M-V": {"on_each_member's_sign": {"agree": 4, "disagree": 0}, "on_each_pair's_order": {"agree": 4, "disagree": 0, "too_close_to_tell": 2}, "mean_difference": 0.875, "mean_absolute_difference_as_percent_of_the_mean_size": 3.7, "mean_absolute_difference_in_changes_between_members_as_percent_of_their_mean_size": 34.2}, "CCSD(T) against ωB97M-V": {"on_each_member's_sign": {"agree": 3, "disagree": 0}, "on_each_pair's_order": {"agree": 1, "disagree": 0, "too_close_to_tell": 2}, "mean_difference": 4.2, "mean_absolute_difference_as_percent_of_the_mean_size": 6.7, "mean_absolute_difference_in_changes_between_members_as_percent_of_their_mean_size": 46.5}}}, {"quantity": "the path's highest free energy above the separate reactants at 25 °C, in kJ/mol", "methods_and_checks": ["Each cluster is a free molecule, whose name gives the bond that breaks after a dash, or as atoms 1 and 2 of its SMILES, and one step's rate isn't a film's etch rate. The functionals' values are def2-TZVPD single points by PySCF 2.15.1, in SMD water unless another continuum is named, on B3LYP-D4's structures, which a learned potential proposed, and with B3LYP-D4's vibrations. Any CCSD(T) is Psi4 1.11's DLPNO, with MP2's correction to the basis limit and ωB97M-V's solvation. The separate reactants are the cluster alone, and the etchant with its waters, each at 1 mol/L but for water, which is pure. Every method's barrier is along the path whose top is the lowest found by ωB97M-V, though it may start from a minimum beside that path, and every method's highest free energy is on that same path, which needn't be the lowest by the other methods. These calculations missed their check against measurements. ωB97M-V's barriers are 13 kJ/mol (17%) off on average for molecules in water, and order 49 of 53 clearly different pairs rightly, but its differences are about as far off as the measured ones are large. Against films' etch rates it's 27 kJ/mol (30%) off for Si, Ge and their compounds, and 44 (54%) too low for metals' oxides. It orders only 24 of 35 clear pairs of films rightly, and wrongly makes nitride faster than silica in dilute HF, and Ge slower than Si in H₂O₂.", "Water's own path also runs in such a bath, so a barrier above water's doesn't mean that this etchant slows the step."], "members": [{"member": "Si(NH₂)₃–N(SiH₃)₂", "ωB97M-V": 60.8, "PBE0-D3(BJ)": 64.4, "r²SCAN-D4": 58.4, "LC-ωPBE-D3(BJ)": 67.1, "CCSD(T)": 66.4, "ωB97M-V in C-PCM": 64.2}, {"member": "Si(NH₂)₂(OH)–N(SiH₃)₂", "ωB97M-V": 50.9, "PBE0-D3(BJ)": 54.4, "r²SCAN-D4": 48.5, "LC-ωPBE-D3(BJ)": 57.4, "CCSD(T)": 55.2, "ωB97M-V in C-PCM": 56.2}, {"member": "Si(NH₂)(OH)₂–N(SiH₃)₂", "ωB97M-V": 45.0, "PBE0-D3(BJ)": 45.5, "r²SCAN-D4": 38.7, "LC-ωPBE-D3(BJ)": 54.4, "ωB97M-V in C-PCM": 46.4}, {"member": "Si(OH)₃–N(SiH₃)₂", "ωB97M-V": 50.2, "PBE0-D3(BJ)": 53.8, "r²SCAN-D4": 46.2, "LC-ωPBE-D3(BJ)": 64.6, "CCSD(T)": 53.0, "ωB97M-V in C-PCM": 43.4}], "agreement": {"margin": 4.0, "all methods": {"on_each_member's_sign": {"agree": 4, "disagree": 0}, "on_each_pair's_order": {"agree": 2, "disagree": 1, "too_close_to_tell": 3}}, "PBE0-D3(BJ) against ωB97M-V": {"on_each_member's_sign": {"agree": 4, "disagree": 0}, "on_each_pair's_order": {"agree": 5, "disagree": 0, "too_close_to_tell": 1}, "mean_difference": 2.8, "mean_absolute_difference_as_percent_of_the_mean_size": 5.4, "mean_absolute_difference_in_changes_between_members_as_percent_of_their_mean_size": 19.5}, "r²SCAN-D4 against ωB97M-V": {"on_each_member's_sign": {"agree": 4, "disagree": 0}, "on_each_pair's_order": {"agree": 5, "disagree": 0, "too_close_to_tell": 1}, "mean_difference": -3.77, "mean_absolute_difference_as_percent_of_the_mean_size": 7.3, "mean_absolute_difference_in_changes_between_members_as_percent_of_their_mean_size": 27.7}, "LC-ωPBE-D3(BJ) against ωB97M-V": {"on_each_member's_sign": {"agree": 4, "disagree": 0}, "on_each_pair's_order": {"agree": 3, "disagree": 0, "too_close_to_tell": 3}, "mean_difference": 9.15, "mean_absolute_difference_as_percent_of_the_mean_size": 17.7, "mean_absolute_difference_in_changes_between_members_as_percent_of_their_mean_size": 56.5}, "ωB97M-V in C-PCM against ωB97M-V": {"on_each_member's_sign": {"agree": 4, "disagree": 0}, "on_each_pair's_order": {"agree": 4, "disagree": 0, "too_close_to_tell": 2}, "mean_difference": 0.825, "mean_absolute_difference_as_percent_of_the_mean_size": 8.2, "mean_absolute_difference_in_changes_between_members_as_percent_of_their_mean_size": 79.6}, "CCSD(T) against ωB97M-V": {"on_each_member's_sign": {"agree": 3, "disagree": 0}, "on_each_pair's_order": {"agree": 2, "disagree": 0, "too_close_to_tell": 1}, "mean_difference": 4.23, "mean_absolute_difference_as_percent_of_the_mean_size": 7.8, "mean_absolute_difference_in_changes_between_members_as_percent_of_their_mean_size": 26.4}}}]}